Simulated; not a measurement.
{"formula": "Sr2Ni2Ag", "space_group": "Immm", "property": "Bader charges", "method": {"name": "r²SCAN, with Bader's analysis of the density", "program": "our DFT code", "known_error": "In our tests on over 100 crystals, our DFT code's and VASP's mean charges of an element differed by 0.01 e in the median, and by about 0.3 e at most, in perchlorates, where our DFT code's match a calculation with all the electrons."}, "notes": ["A Bader charge is not an oxidation state: in a salt it's usually smaller, and in an alloy it also counts how the atoms share the space.", "Our own script averages the atoms' charges, and gives any maximum of the density on a bond between two like atoms of a non-metal or metalloid to those atoms.", "Electrons between the atoms, as in an electride, count as an atom's unless the density has a maximum there."], "structure": {"cell": {"a": 4.495, "b": 5.38, "c": 9.141}, "sites": [["Sr", "4i", 0, 0, 0.3008], ["Ni", "4g", 0, 0.274, 0], ["Ag", "2b", 0, 0.5, 0.5]], "relaxed_in": "r²SCAN", "starting_structure": "a guess, made by putting other elements into a structure that a learned potential had relaxed, and scaling its cell"}, "values": {"mean_charges_e": {"Sr": 1.24, "Ni": -0.81, "Ag": -0.86}, "mean_basin_volumes_Å3": {"Sr": 19.8, "Ni": 21.9, "Ag": 27.1}}, "ground_state": {"method": "r²SCAN", "program": "our DFT code", "energy_above_hull_meV_per_atom": 139, "magnetic_order": "none"}, "run_times": {"this_property": ["Our DFT code, r²SCAN single point with Bader charges (5 atoms, 864 k-points): 21 s on 4 vCPUs (AMD EPYC)."]}}